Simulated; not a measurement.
{"material": "P6₃/mcm Ta₅N₆(0001) on P2₁/c La₂Si₂O₇(001)", "family": "metals on semiconductors and insulators", "design": {"substrate": "La2Si2O7", "film": "Ta5N6", "fit": 1}, "method": "One abrupt interface between two stoichiometric slabs in vacuum, at 0 K, with the film strained to the substrate. Indices are on the axes of each space group's standard setting. Each crystal was relaxed beforehand in r²SCAN+rVV10 in VASP. The learned potential PET-MAD ranked its faces and endings, and with D3 chose the arrangement, and but for magnetic metals and some other magnets set the film's thinning and inner displacements and each slab's far face, which DFT holds as they are. r²SCAN+rVV10 in our DFT code (PAW, 480 eV, dipole correction) relaxed up to 6 Å on each side of the interface, and the same atoms of each slab alone, for up to three pairs of endings. The values are those of the pair with the highest work of separation less the cost of its two cuts, which is the potential's less what the bare slabs gain in DFT. That pair's bare substrate is then looked up in a table, made once beforehand, of the slabs that this library's calculations relaxed for the same cut of that face. The lowest in the same cell and on the same k-mesh is taken, unless one on another mesh, or in a smaller cell that tiles this one, is clearly lower. Any with more paired anions is passed over. The table's slab is run as it stands, in this cell and on this k-mesh, and here it's 0.20 J/m² lower than the search's own. So the work of separation, the substrate's bare levels and the dipole are that slab's. The bare film is the search's own, and may not be its lowest. The field that carries the joined cell's band edges to the interface is still fitted with the search's own slab. Band edges are those of the unstrained bulk crystals in HSE06, plus any spin–orbit shift, lined up by the atoms' potentials in each slab's middle, and followed to the interface along any field there. The spin–orbit shifts of La₂Si₂O₇ are from r²SCAN in VASP.", "check_against_measurements": {"summary": "The barriers were compared with published measurements on 249 pairs, whatever face was measured and with a pair's two barriers related by its measured gap, and were 0.45 eV off for electrons and 0.53 for holes (root mean square), with the largest misses on wide gaps. Their differences between two substrates under one metal beat predicting none, though for electrons only narrowly without the gaps of over 5 eV, but those between two metals on one substrate didn't: they were 0.44 eV off against 0.38, though 70% of those measured at 0.2 eV or more had the right sign. The works were compared with those of 62 pairs, mostly from liquid drops on ceramics or glass and then raised by 28% (the median by which the solid metals' calculated surface energies exceed their liquids' measured surface tensions), and were 0.76 J/m² too high on average, most of all on nitrides, SiC and diamond, and their differences were worse than predicting none (1.04 against 0.54 J/m²). The dipole is unchecked. Where two metals' barriers were calculated to differ by 0.65 eV or more, the measured difference was typically a third of that, so a ranking of metals is the calculation's, and may not hold in real contacts. The 25 electron barriers that were calculated at 0.6 eV or less, with 1.5 eV or more for holes, were 0.5 eV too low on average. About a fifth of the library was added after this comparison: most of its magnets, ordered alloys and semimetals, every crystal of over 24 atoms, and those with Pr, Nd or a noble gas. Eleven electron barriers with those metals, seven of them Cr's, were then 0.77 eV off, or 0.43 without Cr on BN, which was 2.2 eV too low. Three more were stopped unfinished.", "properties": {"electron barrier": {"bar": "missed, with an error in a change of substrate of 0.63 eV, against a bar of 0.40 and 1.31 for predicting no change", "least_change_taken_as_resolved": "0.65 eV"}, "hole barrier": {"bar": "missed, with an error in a change of substrate of 0.80 eV, against a bar of 0.40 and 1.71 for predicting no change", "least_change_taken_as_resolved": "0.8 eV"}}, "failed": {"a barrier's change between two metals on one substrate": "an error of 0.44 eV, against a bar of 0.40 and 0.38 for predicting no change", "work of separation": "an error in a change of 1.04 J/m², against a bar of 0.45 and 0.54 for predicting no change"}}, "known_limit": "Against measurements of liquid metals on crystals with a gap, this method's works of separation did worse than predicting no change. They are those of ideal, clean faces, and can be many times the measured ones, above all on diamond, SiC and nitrides.", "warnings": ["Only those faces of La₂Si₂O₇ that have small cells were tried, so it may have one of lower energy.", "Nothing tests how far the two crystals would react in time, or whether this interface could be grown. Other faces, endings or oxygen contents can give very different values."], "caution": "Some of these results are doubtful; see the notes after them.", "substrate": {"formula": "La2Si2O7", "space_group": "P2_1/c", "lattice_lengths_A": [5.424, 8.746, 14.177], "face": "(001)", "cells_in_the_ending": 1, "outer_planes_before_relaxing": "LaO, O at 0.4 Å, SiO at 1.2 Å, LaO₂ at 2.4 Å", "on_the_relaxed_bare_face": "each element's outermost atom lies at a depth of 0.0 Å for O, 0.7 Å for Si and 1.7 Å for La", "hse06_gap_eV": 6.95, "r2scan_rvv10_gap_without_spin_orbit_coupling_eV": 5.57, "spin_orbit_coupling_included": true, "bare_ionisation_energy_eV": 9.67, "bare_electron_affinity_eV": 2.72}, "film": {"formula": "Ta5N6", "space_group": "P6_3/mcm", "lattice_lengths_A": [5.175, 5.175, 10.404], "face": "(0001)", "cells_in_the_ending": 1, "outer_planes_before_relaxing": "Ta, N₃ at 1.3 Å, Ta₃ at 2.6 Å (the cut goes through a plane of Ta₂, and leaves it partly filled, with Ta)", "on_the_relaxed_bare_face": "each element's outermost atom lies at a depth of 0.0 Å for Ta and 0.9 Å for N", "note": "The lattice lengths are the unstrained crystal's, and the bare levels the strained film's.", "bare_work_function_eV": 3.91}, "fit": "2 cells of Ta₅N₆(0001) on 1 of La₂Si₂O₇(001), with [11-20] along [100], in 47.4 Å² and 132 atoms; the film is strained by +4.8% and −2.4% in the plane and −0.9% along its normal", "values": {"electron_barrier_eV": 2.95, "hole_barrier_eV": 4.0, "work_of_separation_J_per_m2": 1.83, "shortest_distance_across_A": 2.05, "interface_dipole_eV": -1.75}, "standard_errors": {}, "definitions": {"electron_barrier_eV": "The substrate's conduction edge less the Fermi level.", "hole_barrier_eV": "The Fermi level less the substrate's valence edge.", "work_of_separation_J_per_m2": "The energy to part the interface into two relaxed slabs, with the film still strained.", "shortest_distance_across_A": "The shortest distance between an atom of the substrate and one of the film.", "interface_dipole_eV": "How far joining raises the film's levels against the substrate's, from where a common vacuum level puts them."}, "search": ["the learned potential PET-MAD, with D3's dispersion, relaxed 64 placings of 2 pairs of endings, and has a work of separation of 2.22 J/m² for this one, against its own bare slabs", "La₂Si₂O₇ ends, before relaxing and in one cell of its face, in LaO, O at 0.4 Å, SiO at 1.2 Å, LaO₂ at 2.4 Å", "Ta₅N₆ ends, before relaxing and in one cell of its face, in Ta, N₃ at 1.3 Å, Ta₃ at 2.6 Å (the cut goes through a plane of Ta₂, and leaves it partly filled, with Ta)"], "other_endings": ["with La₂Si₂O₇ ending in LaO₂, SiO at 0.9 Å, LaO₂ at 2.1 Å, O₂ at 2.4 Å, the search's own cells rank 0.11 J/m² behind in the same DFT, and that pair was taken no further"], "bonding": "shortest distance across 2.05 Å (Ta–O, the film's atom first); contacts within 1.17 times their covalent radii and 0.7 Å of both atoms' shortest: Ta–O 6.3 per nm² at 2.05–2.36 Å, N–La 6.3 per nm² at 2.66–2.84 Å", "structure": {"cell_A": [[5.424, 0.0, 0.0], [0.0, 8.746, 0.0], [0.0, 0.0, 50.4]], "symbols": "La O O Si O O La O O O Si Si O O O La O O Si La O O O O La Si O O La O O O Si Si O O O La O O Si La O O O O La Si O O La O O O Si Si O O O La O O Si O O La Ta N N N Ta Ta Ta N N N Ta Ta N N N Ta Ta Ta N N N Ta Ta N N N Ta Ta Ta N N N Ta Ta N N N Ta Ta Ta N N N Ta Ta N N N Ta Ta Ta N N N Ta Ta N N N Ta Ta Ta N N N Ta", "substrate_atoms": 66, "positions_from_the_learned_potential_A": [[1.49, 5.6, 7.43], [5.42, 4.09, 7.18], [2.74, 3.84, 7.35], [4.11, 4.25, 8.08], [3.91, 5.89, 8.31], [1.22, 6.73, 9.47], [4.18, 7.78, 9.71], [0.07, 1.0, 9.76], [4.29, 3.49, 9.51], [3.01, 1.15, 10.1], [4.35, 2.06, 10.28], [1.4, 6.58, 11.08], [2.75, 7.33, 11.57], [1.39, 5.04, 11.55], [0.14, 7.41, 11.72], [1.41, 0.99, 11.82], [4.69, 2.29, 11.86], [1.96, 2.87, 12.99], [1.58, 4.43, 13.06], [4.2, 7.08, 13.75], [2.81, 5.11, 13.87], [0.22, 4.67, 13.94], [2.73, 0.29, 14.04], [0.14, 0.74, 14.1], [4.17, 2.7, 14.23], [1.37, 0.06, 14.92], [0.98, 7.25, 14.98], [3.78, 6.43, 16.04], [1.49, 5.32, 16.1], [2.77, 3.1, 16.23], [1.54, 0.69, 16.41], [0.18, 3.02, 16.49], [1.55, 2.23, 16.92], [4.07, 6.52, 17.63], [0.01, 5.73, 18.05], [4.07, 8.06, 18.13], [2.84, 5.65, 18.31], [4.12, 3.43, 18.44], [1.83, 2.32, 18.5], [4.63, 1.5, 19.56], [4.24, 8.68, 19.63], [1.44, 6.04, 20.31], [0.05, 8.01, 20.44], [2.88, 8.45, 20.51], [5.39, 4.08, 20.6], [2.8, 3.64, 20.67], [1.41, 1.67, 20.8], [4.04, 4.32, 21.48], [3.62, 5.87, 21.53], [0.91, 6.47, 22.61], [4.19, 7.77, 22.68], [0.02, 1.31, 22.88], [4.23, 3.72, 22.99], [2.83, 1.44, 23.07], [4.2, 2.19, 23.5], [1.28, 6.65, 24.17], [2.58, 7.6, 24.41], [1.45, 5.15, 24.82], [0.11, 7.63, 24.77], [1.37, 0.89, 24.92], [4.42, 2.08, 25.11], [1.75, 3.09, 26.61], [1.57, 4.77, 26.4], [2.93, 5.44, 26.93], [0.09, 5.1, 26.99], [4.23, 3.08, 27.21], [4.28, 6.09, 43.22], [0.57, 6.1, 42.34], [3.38, 7.51, 42.33], [3.4, 4.66, 42.34], [5.19, 7.6, 40.99], [5.22, 4.59, 40.99], [2.37, 6.07, 41.01], [3.39, 4.65, 39.69], [0.61, 6.09, 39.67], [3.35, 7.51, 39.68], [1.57, 7.53, 38.45], [4.27, 6.1, 38.43], [2.43, 0.25, 37.17], [5.23, 7.51, 37.18], [2.51, 6.11, 37.18], [0.7, 6.05, 35.84], [3.33, 4.62, 35.84], [3.42, 7.57, 35.84], [5.23, 7.51, 34.51], [2.52, 6.1, 34.51], [2.44, 0.25, 34.52], [4.27, 6.1, 33.26], [1.57, 7.51, 33.24], [0.63, 6.09, 32.05], [3.34, 7.52, 32.02], [3.39, 4.64, 32.01], [5.18, 7.59, 30.7], [5.22, 4.61, 30.73], [2.39, 6.07, 30.67], [3.47, 4.63, 29.4], [0.59, 6.13, 29.43], [3.4, 7.5, 29.36], [4.28, 6.05, 28.39], [1.56, 1.72, 43.22], [3.28, 1.73, 42.34], [0.67, 3.13, 42.33], [0.69, 0.29, 42.34], [2.48, 3.23, 40.99], [2.51, 0.22, 40.99], [5.09, 1.7, 41.01], [0.67, 0.28, 39.69], [3.32, 1.72, 39.67], [0.64, 3.14, 39.68], [4.28, 3.16, 38.45], [1.55, 1.72, 38.43], [5.15, 4.62, 37.17], [2.52, 3.14, 37.18], [5.23, 1.73, 37.18], [3.42, 1.67, 35.84], [0.62, 0.25, 35.84], [0.7, 3.2, 35.84], [2.51, 3.14, 34.51], [5.23, 1.73, 34.51], [5.15, 4.62, 34.52], [1.56, 1.73, 33.26], [4.29, 3.15, 33.23], [3.32, 1.72, 32.0], [0.65, 3.13, 32.02], [0.71, 0.27, 32.0], [2.47, 3.21, 30.68], [2.52, 0.22, 30.66], [5.12, 1.69, 30.69], [0.68, 0.26, 29.37], [3.28, 1.73, 29.24], [0.6, 3.12, 29.33], [1.5, 1.68, 28.4]], "relaxed_positions_A": [[1.49, 5.6, 7.43], [5.42, 4.09, 7.18], [2.74, 3.84, 7.35], [4.11, 4.25, 8.08], [3.91, 5.89, 8.31], [1.22, 6.73, 9.47], [4.18, 7.78, 9.71], [0.07, 1.0, 9.76], [4.29, 3.49, 9.51], [3.01, 1.15, 10.1], [4.35, 2.06, 10.28], [1.4, 6.58, 11.08], [2.75, 7.33, 11.57], [1.39, 5.04, 11.55], [0.14, 7.41, 11.72], [1.41, 0.99, 11.82], [4.69, 2.29, 11.86], [1.96, 2.87, 12.99], [1.58, 4.43, 13.06], [4.2, 7.08, 13.75], [2.81, 5.11, 13.87], [0.22, 4.67, 13.94], [2.73, 0.29, 14.04], [0.14, 0.74, 14.1], [4.17, 2.7, 14.23], [1.37, 0.06, 14.92], [0.98, 7.25, 14.98], [3.78, 6.43, 16.04], [1.49, 5.32, 16.1], [2.77, 3.1, 16.23], [1.54, 0.69, 16.41], [0.18, 3.02, 16.49], [1.55, 2.23, 16.92], [4.07, 6.52, 17.63], [0.01, 5.73, 18.05], [4.07, 8.06, 18.13], [2.84, 5.65, 18.31], [4.12, 3.43, 18.44], [1.83, 2.32, 18.5], [4.63, 1.5, 19.56], [4.24, 8.68, 19.63], [1.44, 6.04, 20.31], [0.05, 8.01, 20.44], [2.88, 8.45, 20.51], [5.39, 4.08, 20.6], [2.8, 3.64, 20.67], [1.41, 1.67, 20.8], [4.04, 4.32, 21.48], [3.62, 5.87, 21.53], [0.9, 6.46, 22.6], [4.19, 7.78, 22.68], [0.01, 1.32, 22.88], [4.22, 3.72, 22.99], [2.82, 1.43, 23.05], [4.19, 2.18, 23.49], [1.28, 6.63, 24.16], [2.58, 7.58, 24.39], [1.45, 5.14, 24.83], [0.1, 7.6, 24.77], [1.36, 0.86, 24.93], [4.39, 2.07, 25.11], [1.8, 3.13, 26.65], [1.59, 4.78, 26.41], [2.93, 5.5, 26.95], [0.12, 5.11, 27.03], [4.26, 3.08, 27.2], [4.28, 6.1, 43.23], [0.58, 6.11, 42.35], [3.39, 7.51, 42.33], [3.41, 4.67, 42.35], [5.2, 7.61, 41.0], [5.23, 4.6, 40.99], [2.38, 6.08, 41.01], [3.39, 4.66, 39.7], [0.62, 6.1, 39.68], [3.36, 7.52, 39.68], [1.58, 7.54, 38.46], [4.27, 6.1, 38.43], [2.44, 0.26, 37.17], [5.23, 7.52, 37.19], [2.52, 6.11, 37.18], [0.71, 6.05, 35.85], [3.33, 4.63, 35.85], [3.42, 7.58, 35.85], [5.23, 7.52, 34.51], [2.52, 6.11, 34.51], [2.44, 0.26, 34.53], [4.29, 6.12, 33.23], [1.57, 7.5, 33.29], [0.63, 6.09, 32.06], [3.33, 7.53, 32.05], [3.42, 4.63, 32.04], [5.17, 7.61, 30.75], [5.23, 4.6, 30.72], [2.38, 6.07, 30.69], [3.49, 4.67, 29.42], [0.55, 6.15, 29.46], [3.38, 7.51, 29.4], [4.27, 6.1, 28.38], [1.57, 1.73, 43.23], [3.29, 1.73, 42.35], [0.68, 3.14, 42.33], [0.7, 0.3, 42.35], [2.49, 3.24, 41.0], [2.52, 0.22, 40.99], [5.09, 1.71, 41.01], [0.68, 0.29, 39.7], [3.33, 1.73, 39.68], [0.65, 3.14, 39.68], [4.29, 3.16, 38.46], [1.56, 1.73, 38.43], [5.15, 4.63, 37.17], [2.52, 3.15, 37.19], [5.23, 1.74, 37.18], [3.42, 1.68, 35.85], [0.62, 0.26, 35.85], [0.71, 3.21, 35.85], [2.52, 3.15, 34.51], [5.23, 1.74, 34.51], [5.15, 4.63, 34.53], [1.6, 1.76, 33.23], [4.29, 3.13, 33.28], [3.32, 1.73, 32.0], [0.65, 3.14, 32.03], [0.73, 0.28, 32.04], [2.46, 3.23, 30.68], [2.53, 0.22, 30.69], [5.1, 1.7, 30.7], [0.68, 0.22, 29.43], [3.31, 1.73, 29.28], [0.6, 3.13, 29.36], [1.48, 1.64, 28.45]], "largest_force_eV_per_A": 0.051}, "notes_on_the_results": {"warnings": ["Alone, the slab of La₂Si₂O₇ has rearranged, moving an atom of La by 2.7 Å. Its bare levels are that slab's, and the work is measured against it.", "The method joins the film to the table's slab again only where under 0.5 J/m² of work is left, so this joined cell is the search's own, and may not be the lowest. A lower one would have a higher work, and could have another line-up and dipole.", "The comparison with measurements had each search's own bare slabs and joined cell, so it doesn't test a work that is found this way."]}, "run_times": ["structure search with the learned potential PET-MAD and D3 (132 atoms): 361 s on 16 vCPUs (AMD EPYC).", "r²SCAN+rVV10 potentials and edges of a bulk crystal in our DFT code (44 atoms): 11 s on 16 vCPUs (AMD EPYC).", "HSE06 band edges of a bulk crystal in our DFT code (44 atoms): 19 s on 60 vCPUs (AMD EPYC).", "r²SCAN+rVV10 relaxation of a slab in our DFT code, 4 runs (66 to 132 atoms): 69 to 1,221 s each on 16 vCPUs (AMD EPYC).", "r²SCAN+rVV10 single point of a slab in our DFT code, 4 runs (66 to 132 atoms): 53 to 339 s each on 16 vCPUs (AMD EPYC, Intel Xeon).", "r²SCAN+rVV10 relaxation of a slab in our DFT code (66 atoms): 236 s on 16 vCPUs (AMD EPYC).", "r²SCAN+rVV10 single point of a slab in our DFT code (66 atoms): 178 s on 16 vCPUs (AMD EPYC).", "r²SCAN+rVV10 single point of the table's slab in our DFT code (66 atoms): 68 s on 16 vCPUs (AMD EPYC).", "HSE06 band edges of La₂Si₂O₇, at listed points and over the zone, in our DFT code (44 atoms): 33 s on 16 vCPUs (Intel Xeon)."]}